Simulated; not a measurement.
{"property": "segregation of a dopant, solute or vacancy to a planar fault", "host": "GaAs", "host_structure": "zinc-blende", "fault": "extrinsic stacking fault on (1 1 1)", "guest": "Sn on a site of As, at a charge of −1", "series": ["Guests on sites of As at the extrinsic stacking fault on (1 1 1) in zinc-blende GaAs"], "definition": "A segregation energy is that of the cell with the guest at a site, less that with it at the reference, 11.1 Å from the fault's middle. A negative one means that the fault binds the guest. The cell has a uniform background of opposite charge, and no free carriers. The record is for this charge alone, which needn't be the stable one. The fault is polar: in r²SCAN an electron's potential energy steps by +0.003 eV across it, as the height rises towards the cation face. So a negative guest lies 0.003 eV higher anywhere above the fault, until free carriers screen the step. Its energies are shifted to count from the crystal on the other side, with the repeated cell's own field taken out. Every method takes r²SCAN's step, so they agree more than they otherwise would. ", "method": "r²SCAN in VASP 6.6.1, with plane waves and PAW, in a fixed periodic cell of 168 sites, in which the faults lie 23 Å apart and the guest 13.9 Å from its images. The learned potential PET-MAD, which knows no charge, relaxed 24 starts, with the guest or its neighbours pushed off each site. r²SCAN relaxed every atom, from each ideal site, shaken and without symmetry. It took the PAW files As, Ga and Sn_d, and our own optimiser moved the atoms. Any Bader charges are critic2's, on VASP's grid, and any moments are within the PAW spheres. The plane waves had a cutoff of 350 eV, with Gaussian smearing of 0.01 eV, and energies are taken to zero width. The k-mesh was 2×2×1, shifted off Γ. Each final structure was run with and without spin, unless it had closed shells and a gap of over 0.4 eV, and the lower state kept. HSE06 and PBEsol repeated the main sites as single points on r²SCAN's structures, at 350 and 350 eV. The structures were scaled by 1.002 for PBEsol, which brings the pure host to that functional's own volume. HSE06 began from r²SCAN's spin, at the one k-point (¼, ¼, ¼) and with a coarser grid for the orbitals, and its energies add r²SCAN's change from those to its own mesh and grid. There is no spin–orbit coupling, and no vibration or temperature. Neighbours are listed out to 3.00 Å, or to 1.22 times the nearest one's distance if that is more. The clean fault's and the perfect crystal's values are from smaller cells, with their own meshes and cutoffs. VASP's warning BRMIX is harmless where it comes from starting a charged cell with neutral atoms' densities.", "known_errors": "No segregation energy has been checked against a measurement. Wider or longer cells moved ten guests' energies by 0.003 eV (3%) on average, and at most by 0.019. A search with about three times the starts, and harder shakes, changed one of 32 cases drawn at random by over 0.01 eV: an interstitial H, by 0.08. None of those guests had a lone pair. Any checks and tests that are quoted were made in another program, our DFT code, on like cells. On 33 cases in semiconductors, the two programs' segregation energies differed on average by 0.005 eV (2%) in r²SCAN and 0.004 (2%) in HSE06, and at most by 0.04 of 1.5 eV.", "segregation_energy_on_the_site_nearest_the_fault's_middle_eV": {"r2SCAN": 0.004, "HSE06": 0.004, "PBEsol": 0.006}, "agreement": "Every method is within 0.01 of zero.", "lowest_site_near_the_fault": {"height_ang": -2.05, "segregation_energy_eV": {"r2SCAN": -0.01, "HSE06": -0.009, "PBEsol": -0.005}}, "sites": [{"height_ang": 1.23, "segregation_energy_eV": {"r2SCAN": 0.004, "HSE06": 0.004, "PBEsol": 0.006}, "r2SCAN": {"without_the_guest": {"stacking": "cubic", "neighbours_ang": "4 Ga at 2.457"}, "neighbours_ang": "4 Ga at 2.531", "move_off_the_site_ang": 0.0, "bader_charge_e": -0.1, "gap_on_a_mesh_that_misses_the_band_edges_eV": 1.47}}, {"height_ang": -2.05, "segregation_energy_eV": {"r2SCAN": -0.01, "HSE06": -0.009, "PBEsol": -0.005}, "r2SCAN": {"without_the_guest": {"stacking": "hexagonal", "neighbours_ang": "3 Ga at 2.457, 1 Ga at 2.469"}, "neighbours_ang": "3 Ga at 2.533, 1 Ga at 2.546", "move_off_the_site_ang": 0.0, "bader_charge_e": -0.1, "gap_on_a_mesh_that_misses_the_band_edges_eV": 1.48}}, {"height_ang": 4.52, "segregation_energy_eV": {"r2SCAN": -0.009}, "r2SCAN": {"without_the_guest": {"stacking": "hexagonal", "neighbours_ang": "3 Ga at 2.457, 1 Ga at 2.470"}, "neighbours_ang": "3 Ga at 2.531, 1 Ga at 2.545", "move_off_the_site_ang": 0.0, "bader_charge_e": -0.1, "gap_on_a_mesh_that_misses_the_band_edges_eV": 1.5}}, {"height_ang": -5.34, "segregation_energy_eV": {"r2SCAN": -0.001}, "r2SCAN": {"without_the_guest": {"stacking": "cubic", "neighbours_ang": "4 Ga at 2.458"}, "neighbours_ang": "4 Ga at 2.533", "move_off_the_site_ang": 0.01, "bader_charge_e": -0.1, "gap_on_a_mesh_that_misses_the_band_edges_eV": 1.49}}, {"height_ang": -8.62, "segregation_energy_eV": {"r2SCAN": 0.0}, "r2SCAN": {"without_the_guest": {"stacking": "cubic", "neighbours_ang": "4 Ga at 2.456"}, "neighbours_ang": "4 Ga at 2.530", "move_off_the_site_ang": 0.0, "bader_charge_e": -0.1, "gap_on_a_mesh_that_misses_the_band_edges_eV": 1.54}}, {"height_ang": 11.07, "role": "the reference", "stands_at_eV": 0.003, "r2SCAN": {"without_the_guest": {"stacking": "cubic", "neighbours_ang": "4 Ga at 2.456"}, "neighbours_ang": "4 Ga at 2.531", "move_off_the_site_ang": 0.0, "bader_charge_e": -0.1, "gap_on_a_mesh_that_misses_the_band_edges_eV": 1.54}}], "clean_fault_r2SCAN": {"energy_mJ_per_m2": 49.5, "expansion_along_the_normal_ang": 0.04, "volume_for_each_site_ang3": 22.85}, "perfect_crystal_r2SCAN": {"space_group": "F-43m (216)", "unstrained_cell_to_which_the_indices_refer": {"a_ang": 5.672, "b_ang": 5.672, "c_ang": 5.672, "alpha": 90.0, "beta": 90.0, "gamma": 90.0}, "bulk_modulus_at_fixed_shape_and_sites_GPa": 74, "unstrained_gap_on_its_own_denser_mesh_eV": 0.98}, "structures_r2SCAN": {"about": "The atoms are those nearest the guest, in Å from it, with z along the fault's normal.", "cell_ang": [[12.032, -6.947, 0.0], [0.0, 13.893, 0.0], [0.0, 0.0, 22.962]], "at_a_height_of_1.23_ang": ["Sn 0.000 0.000 0.000", "Ga -0.001 -0.001 -2.529", "Ga -2.067 1.192 0.847", "Ga 2.067 1.193 0.846", "Ga -0.001 -2.387 0.847", "As -2.035 3.501 0.008", "As 2.015 -3.514 0.009", "As -4.050 0.012 0.008", "As 2.036 3.502 0.008", "As -2.014 -3.515 0.009", "As 4.052 0.013 0.009", "As -2.018 -1.166 -3.317", "As 0.000 2.330 -3.318", "As 2.018 -1.165 -3.318", "As -2.032 1.174 3.322", "As 0.000 -2.347 3.322", "As 2.033 1.174 3.321", "Ga 0.001 0.001 4.080"], "at_the_reference": ["Sn 0.000 0.000 0.000", "Ga -2.066 -1.193 0.841", "Ga 0.001 2.386 0.841", "Ga 2.066 -1.192 0.841", "Ga 0.000 0.000 -2.533", "As 2.035 -3.500 0.006", "As -2.014 3.513 0.006", "As 4.050 -0.012 0.007", "As -2.037 -3.501 0.006", "As -4.050 -0.012 0.006", "As 2.014 3.515 0.006", "As -2.037 -1.175 3.302", "As 0.000 2.352 3.302", "As 2.037 -1.175 3.302", "As 2.017 1.164 -3.320", "As 0.000 -2.329 -3.320", "As -2.017 1.165 -3.319"]}, "run_times": ["r²SCAN relaxation of the perfect crystal, in VASP (2 atoms): 119 s on 16 vCPUs (AMD EPYC).", "r²SCAN relaxation of a fault, with single points of it and of the perfect crystal, in VASP, 2 runs (14 to 32 atoms): 444 to 1,032 s each on 32 vCPUs (AMD EPYC).", "a search of a guest's sites and forms on the learned potential PET-MAD (168 atoms): 217 s on 16 vCPUs (AMD EPYC).", "r²SCAN runs of the wide cell without a guest, in VASP, 2 runs (168 atoms): 432 to 2,397 s each on 32 vCPUs (AMD EPYC).", "r²SCAN relaxation and single point of a guest at one site, in VASP, 6 runs (168 atoms): 935 to 1,476 s each on 32 vCPUs (AMD EPYC).", "HSE06 single points on r²SCAN's structures, in VASP, 3 runs (168 atoms): 1,760 to 2,749 s each on 32 vCPUs (AMD EPYC, Intel Xeon).", "PBEsol search for the perfect crystal's volume, in VASP (2 atoms): 22 s on 16 vCPUs (Intel Xeon).", "PBEsol single points on r²SCAN's structures, in VASP, 3 runs (168 atoms): 125 to 447 s each on 32 vCPUs (AMD EPYC)."]}